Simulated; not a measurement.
{"reaction": "Ir(MeCp) + SiH2Cl2 → Ir(SiH2Cl)(MeCp)Cl", "what": "Oxidative addition in the gas: the metal inserts into the Si–Cl bond of SiH2Cl2.", "abbreviations": {"MeCp": "methylcyclopentadienyl, C6H7"}, "about": "One reaction of two uncharged molecules in the gas. The first is a precursor for atomic layer or chemical vapour deposition, a fragment of one or the product of its earlier exchanges, and the other a co-reactant, etchant, by-product or radical that it may meet. Such reactions run where doses overlap, and are only analogues of those on a surface. The reaction was listed by rule, so the same pair may react faster in another way, and its molecules may never have been made. Each is taken as a monomer, though some, such as BH3 and many of Al's, dimerise. Formulas show which atoms are joined, and no multiple bonds.", "method": {"program": "PySCF 2.15.1, in Gaussian basis sets with density fitting. Elements beyond Kr have scalar-relativistic core potentials, and lighter ones no relativity.", "search": "The learned potential OrbMol-v2 searched each molecule's shapes, conformers and spins. It sought the path from random guesses with the bonds half made, and by drawing the free molecules together, and followed each saddle down on both sides. Isomers of one complex are taken to interconvert freely.", "structures": "The lowest few forms of each molecule and the lowest path's saddles were relaxed in ωB97X-D3(BJ), in def2-TZVP with def2-SVP on C and H. So were that path's intermediates, and the reactants' complex and the deepest one where the potential binds them by over 34 kJ/mol, in one whole spin. That functional also gave the harmonic vibrations (by finite differences), the dipoles, the Mayer bond orders and the Hirshfeld charges, whose free atoms are spherical, spin-restricted Hartree–Fock ones.", "energies": "Single points on those structures in def2-TZVPD, with no counterpoise correction. ωB97M-V is the main method, and each molecule has the spin that is lowest in it. Open shells are unrestricted, and so is a singlet saddle, pair's complex or molecule with a partly filled d shell, where ωB97X-D3(BJ) finds that lower. Those states were tested for stability only in that functional, from which the others start. The d⁰ molecules of Cr, Ru and Os were tested too, unless a doubt says otherwise, but are taken as open shells only where all four functionals prefer that by 8 kJ/mol or more, since exact exchange favours it. Other singlet molecules are restricted and untested. r²SCAN has no exact exchange, and usually puts barriers too low. Spin–orbit coupling is left out, but for the levels of free O, OH and halogen atoms, which are from separate first-order PBE0 runs in our DFT code.", "thermal_terms": "Ideal gases at 1 bar, of rigid rotors with unscaled harmonic vibrations, each in one conformer. The entropy of modes under about 100 cm⁻¹ is damped by Grimme's formula. All the methods share these terms.", "rates": "Transition-state theory from the free reactants over each saddle, with Eckart's tunnelling. That is in series with their meeting, as hard spheres 5 Å across, and with the products' parting, by detailed balance with such a meeting (or for a single product, with its falling apart at kT/h). They're forward rates, in the limit of high pressure, with any complex in a steady state. An error of 10 kJ/mol changes one eightfold at 300 °C. The shared entropies' error can be tenfold too, and isn't in the spread."}, "known_errors": ["Against measurements on small molecules, ωB97M-V missed three of our five marks. Its reaction enthalpies are off by 7 kJ/mol on average (8%) in 27 cases with no transition metal, which passed, and by 20 (24%) in 14 with one, which missed. Its 16 rates of abstraction are off threefold on average, which passed. Its 12 other rates are off twentyfold, and their changes between like cases by 106%, which missed. The worst are its only two of transition metals: Ti(NMe2)4 with NH3 is ten million times too slow, for no known reason, and Fe(CO)4 with H2, which changes spin, 20,000 times too fast. Its 20 activation energies are off by 7 kJ/mol (42%), which missed. In that order CCSD(T), which lacks that Ti case, is off by 6%, 16%, elevenfold, eightfold and 21%. Four more cases have no calculated rate. Nearly all the rates are of silanes and germanes, and none is of Mo, W, Ru, Rh or Ir, nor of an exchange between centres, a silylation, an addition to an oxo or a transfer of O.", "In 47 random cases with a rate, most of them small, a separate search from other random starts gave one over ten times higher in 1 (2%), by 300,000 times, and over ten times lower in 2.", "DFT refines only the potential's lowest saddle for a stage, unless that fails. "], "molecules": {"Ir(MeCp)": {"spin": "triplet", "other_spins_over_it_kJ_mol": {"singlet": {"ωB97M-V": 32.2, "PW6B95-D3(BJ)": 19.5, "PBE0-D3(BJ)": 25.1, "r²SCAN-D4": 26.0}}, "charges_e": ["Ir +0.03"], "dipole_D": 0.5, "symmetry_number": 1}, "SiH2Cl2": {"spin": "singlet", "reacting_bonds": ["Si–Cl 2.04 Å, order 1.18"], "charges_e": ["Si +0.35"], "dipole_D": 1.23, "symmetry_number": 2}, "Ir(SiH2Cl)(MeCp)Cl": {"spin": "singlet", "reacting_bonds": ["Ir–Si 2.34 Å, order 0.98", "Ir–Cl 2.26 Å, order 0.91"], "charges_e": ["Ir +0.12"], "dipole_D": 6.16, "symmetry_number": 1}}, "the_parted_bond_in_the_product": "Si–Cl 3.15 Å, order 0.05", "reaction_enthalpy_at_298_K_kJ_mol": {"ωB97M-V": -314.3, "PW6B95-D3(BJ)": -322.1, "PBE0-D3(BJ)": -326.9, "r²SCAN-D4": -326.7, "range": "12.6 kJ/mol, 4% of their mean size", "signs": "agree"}, "of_which_zero_point_kJ_mol": 7.3, "reaction_entropy_at_298_K_J_mol_K": -185.3, "ωB97M-V_reaction_free_energy_at_1_bar_kJ_mol": {"100 °C": -244.2, "200 °C": -224.4, "300 °C": -204.7, "400 °C": -184.9}, "paths": [{"whole_spin": "singlet", "tries": 72, "path": "The lowest found. A lower one may exist.", "stages": [{"no_barrier": "On the potential the free reactants can fall together into the product with no barrier. ωB97X-D3(BJ) single points at 22 places on that approach, from +41 to -360 kJ/mol over those molecules in their lowest spins, show none over 4 kJ/mol, though one between two of them wouldn't show, and that functional and basis tend to bind more than ωB97M-V does."}]}, {"whole_spin": "triplet", "tries": 88, "path": "The lowest found. A lower one may exist.", "stages": [{"no_saddle_in_DFT": "On the potential the free reactants can fall together into the product with no barrier. ωB97X-D3(BJ) single points at 21 places on that approach, from -28 to -259 kJ/mol over those molecules in their lowest spins, rise by 5 kJ/mol, so there may be a barrier of up to about that, but a search from their top found no saddle of this reaction."}], "lowest_complexes_found": [{"what": "the reactants' complex", "enthalpy_over_the_free_reactants_at_298_K_kJ_mol": {"ωB97M-V": -15.2, "PW6B95-D3(BJ)": -15.8, "PBE0-D3(BJ)": -14.6, "r²SCAN-D4": -12.4, "range": "3.4 kJ/mol, 23% of their mean size", "signs": "agree"}, "entropy_at_298_K_J_mol_K": -150.4, "parting": ["Si–Cl 2.05 Å, order 1.14"], "forming": ["Ir–Si 5.29 Å, order 0.00", "Ir–Cl 5.69 Å, order 0.00"], "charge_on_the_first_reactants_atoms_e": 0.04, "spin_on_them": 1.98}]}], "rates": {"whole_spin": "singlet", "no_saddle": "The methods enter only by the reaction's free energy, so their agreement says nothing of the rate's error.", "°C": [100, 200, 300, 400], "log10_rate_constant_cm3_per_molecule_and_s": {"hard spheres": [-9.6, -9.5, -9.5, -9.5]}, "ωB97M-V_log10_chance_per_collision": [0.0, 0.0, 0.0, 0.0], "ωB97M-V_limited_at_300_°C_by": "the reactants' meeting, so this is only a ceiling, and the need to line up can make the real rate far lower"}, "doubts": ["A single product has to lose its energy in collisions, so at a reactor's low pressure the rate can be far lower, or the product may fall apart in another way.", "An open 5d shell has strong spin–orbit coupling, which is left out, and can move these energies by tens of kJ/mol.", "Some of these results are doubtful; see the notes after them."], "notes_on_the_results": {"doubts": ["A stage of the triplet path has no saddle in DFT, and its rate takes that stage to be no bottleneck.", "The rate is the singlet path's, which the reactants in their lowest spins can reach only by a change of spin. That crossing wasn't calculated, and can make it far slower."]}, "run_times": ["search over shapes, conformers and spins, with the learned potential OrbMol-v2, 3 runs (5 to 19 atoms): 13 to 106 s each on 4 vCPUs (AMD EPYC, Intel Xeon).", "ωB97X-D3(BJ) relaxations and vibrations, and single points in four functionals, in PySCF, 2 runs (14 to 19 atoms): 3,401 to 4,867 s each on 8 vCPUs (AMD EPYC).", "ωB97X-D3(BJ) relaxations and vibrations, and single points in four functionals, in PySCF (5 atoms): 66 s on 4 vCPUs (AMD EPYC).", "search for a reaction's path, with the learned potential OrbMol-v2, 2 runs (19 atoms): 246 to 434 s each on 16 vCPUs (AMD EPYC, Intel Xeon).", "ωB97X-D3(BJ) single points along a path, in PySCF (19 atoms): 2,143 s on 8 vCPUs (Intel Xeon).", "ωB97X-D3(BJ) single points along a path, and a saddle search from its top, in PySCF (19 atoms): 20,453 s on 8 vCPUs (AMD EPYC).", "ωB97X-D3(BJ) relaxation of a complex, its vibrations, and single points in four functionals, in PySCF (19 atoms): 4,782 s on 8 vCPUs (AMD EPYC)."]}